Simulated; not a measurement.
{"formula": "Sr6GeO8", "space_group": "Fm-3m", "property": "Bader charges", "method": {"name": "r²SCAN, with Bader's analysis of the density", "program": "our DFT code", "known_error": "In our tests on over 100 crystals, our DFT code's and VASP's mean charges of an element differed by 0.01 e in the median, and by about 0.3 e at most, in perchlorates, where our DFT code's match a calculation with all the electrons."}, "notes": ["Sites are numbered by element in the order of the structure's list, and are given only where an element's atoms differ by 0.05 e or more.", "A Bader charge is not an oxidation state: in a salt it's usually smaller, and in an alloy it also counts how the atoms share the space.", "Our own script averages the atoms' charges, and gives any maximum of the density on a bond between two like atoms of a non-metal or metalloid to those atoms.", "The remaining notes are on the crystal's structure and ground state.", "The gap in r²SCAN is typically 20 to 30% too narrow, by our tests."], "structure": {"cell": {"a": 10.017}, "sites": [["Sr", "24d", 0, 0.25, 0.25], ["Ge", "4a", 0, 0, 0], ["O", "8c", 0.25, 0.25, 0.25], ["O", "24e", 0.1994, 0, 0]], "relaxed_in": "r²SCAN", "starting_structure": "a guess, made by putting other elements into a structure that a learned potential had relaxed, and scaling its cell"}, "values": {"mean_charges_e": {"Sr": 1.55, "Ge": 2.37, "O": -1.46}, "charges_of_unlike_sites_e": {"O1": -1.51, "O2": -1.44}, "mean_basin_volumes_Å3": {"Sr": 17.5, "Ge": 7.1, "O": 16.9}}, "ground_state": {"method": "r²SCAN", "program": "our DFT code", "energy_above_hull_meV_per_atom": 143, "magnetic_order": "none"}, "run_times": {"this_property": ["Our DFT code, r²SCAN single point with Bader charges (15 atoms, 6×6×6 k-mesh): 12 s on 4 vCPUs (AMD EPYC)."]}}